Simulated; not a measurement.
{"title": "P (adatom) + Sb (top layer) → P (top layer) + Sb (adatom), on Si(001)-2×1, with its top layer of Sb", "sort": "incorporation of an adatom", "process": "epitaxy on Si from the vapour, or its doping, pretreatment or contamination", "equation": "P (adatom) + Sb (top layer) → P (top layer) + Sb (adatom)", "surface": "Si(001)-2×1, with its top layer of Sb: rows of dimers, eight to a cell. It is clean.", "series": [{"series": "incorporation of an adatom, as the top layers change (dopant: P; crystal: Si; face: (001)-2×1; cover: none)", "what_changes": "the top layers", "here": "with its top layer of Sb"}, {"series": "incorporation of an adatom, as the dopant changes (crystal: Si; face: (001)-2×1; cover: none; top layers: with its top layer of Sb)", "what_changes": "the dopant", "here": "P"}], "method": {"slab": "The slab has 7 atomic layers, and was built at the bulk's r²SCAN+rVV10 lattice constants. Its lowest two layers are held, as is the underside's ending of H. The top's reconstruction and cover were chosen, and weren't tested against others. For this record DFT relaxed all but the 64 held atoms of the slab's 145 (Si₉₆Sb₁₆PH₃₂), in a periodic cell of 15.37 by 15.37 Å at 90° (2.36 nm²) that is 25 Å high.", "dft": "Plane-wave PAW DFT in our DFT code, with a cutoff of 510 eV (around which the plane waves fade out), the single k-point (0.25, 0.25), Gaussian smearing of 0.02 eV and a dipole correction. Structures were converged on r²SCAN+rVV10's own forces, to 0.03 eV/Å unless a doubt says otherwise, by our optimiser, in which a learned potential only chooses the next point. Each energy is then a single point with a search for lower electronic states, magnetic ones included. The values in HSE06-D3(BJ), rev-vdW-DF2 and RPBE are such single points on r²SCAN+rVV10's structures, and not those methods' own minima or saddles. RPBE has no dispersion term, so can put a state that dispersion binds, as it does a large adsorbed molecule, far too high.", "search": "Where a state's sites or forms were searched, that was done with the potential PET-MAD (PET-MAD-S 1.6, learned from r²SCAN without spin), with D3(BJ) added. DFT relaxed the lowest few, and its lowest is given, passing over any that were seen to have split or swapped atoms. A lower form may exist. Further starts, with the atom inside an opened dimer, were built by rule.", "warnings": "The optimiser's points go through the program's interface for dynamics, which can warn of a trajectory's energy whenever the search jumps to an unrelated structure. A real change of electronic state at a given structure shows against its single point, and is then listed as a doubt."}, "known_errors": ["This sort of energy hasn't been checked against measurements.", "On our structures, mostly of non-metals, VASP's single points repeated 133 of r²SCAN+rVV10's barriers to 0.008 eV on average (1% of their mean size), and 159 reaction energies to 0.012 eV (1%). A finer k-mesh moved such values by under 0.01 eV on average (under 1%), and by 0.17 eV at most.", "Energies are electronic ones, extrapolated to no smearing, with no zero-point, thermal or entropy terms and no spin–orbit coupling. They hold for this slab and coverage, and the slab's size wasn't varied for this case."], "doubts": ["Some of these results are doubtful; see the notes after them."], "values": [{"quantity": "incorporation energy", "definition": "The change in energy as an adatom of P and one Sb atom of the top layer swap roles, which is negative where that is favoured. Each adatom is in the lowest place that was found near the site, other than those in which it enters the lattice, which can be lower. No path between the two was calculated.", "eV": {"r²SCAN+rVV10": -0.89, "HSE06-D3(BJ)": -0.85, "rev-vdW-DF2": -0.85, "RPBE": -0.89}, "agreement": "The slab's 3 methods with dispersion agree on the sign, and span 0.04 eV, or 4% of r²SCAN+rVV10's value. RPBE, without dispersion, has the same sign as r²SCAN+rVV10."}], "states": {"about": "All of these are r²SCAN+rVV10's, unless a key names another method. An atom's number is its place in the cell, and a bonded neighbour is any atom within about 1.3 times the sum of the covalent radii, which at a saddle can be a mere contact. Bader's charges are left out where their basins were doubtful, and on a slab with covalent bonds between like atoms, where their signs can mislead. Löwdin's are on another scale, and are too positive by the electrons that their orbitals miss, as their mean shows. Atoms' moments are Hirshfeld's. A slab's gap and edges are those of the whole thin slab at its k-points, surface states and underside included, so they aren't the material's own. Those points omit Γ, so they can overstate even the slab's gap, and serve only to compare states. The dipole is the whole cell's, and is positive where its positive end is on top.", "each": [{"state": "P as an adatom", "formula": "Si₉₆Sb₁₆PH₃₂", "forms_relaxed_by_dft": 3, "bonded_neighbours_Å": {"P145": "Sb8 2.52, Sb7 2.53", "Sb11": "Si23 2.58, Si27 2.59, Sb12 2.93"}, "loewdin_charges_e": {"P145": -0.18, "Sb11": 0.11, "mean of all atoms": 0.04}, "moments_muB": {"cell": 1.0, "P145": 0.69}, "gap_eV": {"r²SCAN+rVV10": 1.04, "HSE06-D3(BJ)": 1.43}, "band_edges_from_the_vacuum_eV": {"r²SCAN+rVV10": {"highest_filled": -5.54, "lowest_empty": -4.51}, "HSE06-D3(BJ)": {"highest_filled": -5.73, "lowest_empty": -4.3}}, "dipole_e_Å": -0.24, "positions_Å": "Sb7 7.44 3.83 15.42; Sb8 11.79 3.83 15.42; Sb11 8.14 7.67 15.45; Sb12 11.07 7.67 15.45; Si23 7.72 5.77 13.74; Si27 7.79 9.59 13.75; P145 9.61 4.42 16.56"}, {"state": "P in the top layer, and the Sb atom that it displaced as an adatom nearby", "formula": "Si₉₆Sb₁₆PH₃₂", "forms_relaxed_by_dft": 8, "bonded_neighbours_Å": {"Sb145": "P11 2.53, Sb12 2.86", "P11": "Si27 2.26, Si23 2.26, Sb145 2.53"}, "loewdin_charges_e": {"Sb145": 0.18, "P11": -0.2, "mean of all atoms": 0.04}, "moments_muB": {"cell": 1.0, "Sb145": 0.74}, "gap_eV": {"r²SCAN+rVV10": 0.89, "HSE06-D3(BJ)": 1.27}, "band_edges_from_the_vacuum_eV": {"r²SCAN+rVV10": {"highest_filled": -5.45, "lowest_empty": -4.55}, "HSE06-D3(BJ)": {"highest_filled": -5.63, "lowest_empty": -4.36}}, "dipole_e_Å": -0.13, "positions_Å": "P11 7.41 7.69 15.04; Sb12 11.84 7.68 15.41; Si23 7.74 5.86 13.74; Si27 7.74 9.51 13.73; Sb145 9.30 7.79 16.71"}]}, "notes_on_the_results": {"doubts": ["The slab is bonded otherwise in the state “P in the top layer, and the Sb atom that it displaced as an adatom nearby” than in “P as an adatom” (Sb7–Sb8 formed), so the energy between them includes that rebuilding."]}, "run_times": ["relaxations with the learned potential PET-MAD and D3(BJ), 2 runs (145 atoms): 247 to 756 s each on 8 vCPUs (AMD EPYC, Intel Xeon).", "r²SCAN+rVV10 relaxation in our DFT code, with the learned potential PET-MAD choosing the steps, 11 runs (145 atoms): 420 to 779 s each on 16 vCPUs (AMD EPYC).", "r²SCAN+rVV10 single point in our DFT code, with a search for lower electronic states, 11 runs (145 atoms): 117 to 302 s each on 16 vCPUs (AMD EPYC, Intel Xeon).", "rev-vdW-DF2 single point in our DFT code, with a search for lower electronic states, 2 runs (145 atoms): 131 to 146 s each on 16 vCPUs (AMD EPYC).", "RPBE single point in our DFT code, with a search for lower electronic states, 2 runs (145 atoms): 112 to 123 s each on 16 vCPUs (AMD EPYC, Intel Xeon).", "HSE06-D3(BJ) single point in our DFT code, with a search for lower electronic states, 2 runs (145 atoms): 22 s each on one H200."]}